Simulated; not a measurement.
{"material": "Fd-3m Si(100) on Fm-3m PbS(100)", "family": "junctions of semiconductors and insulators", "design": {"substrate": "PbS", "film": "Si", "fit": 1}, "method": "One abrupt interface between two stoichiometric slabs in vacuum, at 0 K, with the film strained to the substrate. Indices are on the axes of each space group's standard setting. Each crystal was relaxed beforehand in r²SCAN+rVV10 in VASP. The learned potential PET-MAD ranked its faces and endings, and with D3 chose the arrangement, and but for magnetic metals and some other magnets set the film's thinning and inner displacements and each slab's far face, which DFT holds as they are. r²SCAN+rVV10 in our DFT code (PAW, 480 eV, dipole correction) relaxed up to 6 Å on each side of the interface, and the same atoms of each slab alone, for up to three pairs of endings. The values are those of the pair with the highest work of separation less the cost of its two cuts, which is the potential's less what the bare slabs gain in DFT. Band edges are those of the unstrained bulk crystals in HSE06, plus any spin–orbit shift, lined up by the atoms' potentials in each slab's middle, and followed to the interface along any field there. The spin–orbit shifts of PbS are HSE06's own, on that build. They're how far the whole zone's edges move, against the mean potential, when the coupling is turned on.", "check_against_measurements": {"summary": "The valence offsets were compared with published measurements on 103 pairs, whatever face was measured, and the conduction offsets on 40, many of them derived from measured gaps. They were 0.91 and 0.93 eV off (root mean square). Half of the valence offsets were within 0.38 eV, but 19 missed by over 1 eV, and the worst by 3.9 eV. Sorted afterwards, those with a face that is said to be made neutral by a partly filled plane, or with a warning of a field, did no better than predicting no change, and those with a gap of over 6 eV were about 1.2 eV off. The work and the dipole are unchecked. About a fifth of the library was added after this comparison: most of its magnets, ordered alloys and semimetals, every crystal of over 24 atoms, and those with Pr, Nd or a noble gas.", "properties": {"valence offset": {"bar": "missed, with a mean error in a change of 0.92 eV, against a bar of 0.35 and 1.76 for predicting no change", "least_change_taken_as_resolved": "0.95 eV"}, "conduction offset": {"bar": "missed, with a mean error in a change of 0.70 eV, against a bar of 0.35 and 1.42 for predicting no change", "least_change_taken_as_resolved": "0.95 eV"}}}, "known_limit": "Our DFT code often warns that a k-mesh, which is shifted off Γ, lacks the crystal's symmetry. For 107 bulk crystals with that warning, the HSE06 gaps were within 0.1 eV of VASP's. Its effect on the slabs is untested.", "warnings": ["Nothing tests how far the two crystals would react in time, or whether this interface could be grown. Other faces, endings or oxygen contents can give very different values."], "caution": "Some of these results are doubtful; see the notes after them.", "substrate": {"formula": "PbS", "space_group": "Fm-3m", "lattice_lengths_A": [5.944, 5.944, 5.944], "face": "(100)", "cells_in_the_ending": 1, "outer_planes_before_relaxing": "PbS, PbS at 3.0 Å", "on_the_relaxed_bare_face": "each element's outermost atom lies at a depth of 0.0 Å for Pb and 0.0 Å for S", "hse06_gap_eV": 0.3, "r2scan_rvv10_gap_without_spin_orbit_coupling_eV": 0.59, "spin_orbit_coupling_included": true, "bare_ionisation_energy_eV": 4.4, "bare_electron_affinity_eV": 4.1}, "film": {"formula": "Si", "space_group": "Fd-3m", "lattice_lengths_A": [5.431, 5.431, 5.431], "face": "(100)", "cells_in_the_ending": 1, "outer_planes_before_relaxing": "Si, Si at 1.4 Å, Si at 2.7 Å", "note": "The lattice lengths are the unstrained crystal's, and the bare levels the strained film's.", "hse06_gap_eV": 1.12, "r2scan_rvv10_gap_without_spin_orbit_coupling_eV": 0.72, "spin_orbit_coupling_included": false, "bare_ionisation_energy_eV": 5.18, "bare_electron_affinity_eV": 4.06}, "fit": "5 cells of Si(100) on 4 of PbS(100), with [031] along [011], in 70.7 Å² and 159 atoms; the film is strained by −2.1% and −2.1% in the plane and +1.9% along its normal", "values": {"valence_offset_eV": -0.24, "conduction_offset_eV": 0.58, "work_of_separation_J_per_m2": 1.13, "shortest_distance_across_A": 2.06, "interface_dipole_eV": 0.54, "alignment": "straddling (type I), with the lower conduction edge in PbS and the higher valence edge in PbS"}, "standard_errors": {}, "definitions": {"valence_offset_eV": "The film's valence edge less the substrate's.", "conduction_offset_eV": "The film's conduction edge less the substrate's.", "work_of_separation_J_per_m2": "The energy to part the interface into two relaxed slabs, with the film still strained.", "shortest_distance_across_A": "The shortest distance between an atom of the substrate and one of the film.", "interface_dipole_eV": "How far joining raises the film's levels against the substrate's, from where a common vacuum level puts them."}, "search": ["the learned potential PET-MAD, with D3's dispersion, relaxed 32 placings, and has a work of separation of 1.21 J/m² for this one", "PbS ends, before relaxing and in one cell of its face, in PbS, PbS at 3.0 Å", "Si ends, before relaxing and in one cell of its face, in Si, Si at 1.4 Å, Si at 2.7 Å", "the far face of Si, away from the interface, is capped with hydrogen, which the count of atoms includes"], "other_endings": [], "bonding": "shortest distance across 2.06 Å (Si–S, the film's atom first); contacts within 1.17 times their covalent radii and 0.7 Å of both atoms' shortest: Si–S 2.8 per nm² at 2.06–2.16 Å, Si–Pb 4.2 per nm² at 2.78–2.89 Å", "structure": {"cell_A": [[8.407, 0.0, 0.0], [0.0, 8.407, 0.0], [0.0, 0.0, 60.48]], "symbols": "Pb S Pb S Pb S Pb S Pb S Pb S Pb S Pb S Pb S Pb S Pb S Pb S Pb S Pb S Pb S Pb S Pb S Pb S Pb S Pb S Pb S Pb S Pb S Pb S Pb S Pb S Pb S Pb S Pb S Pb S Pb S Pb S Si Si Si Si Si Si Si Si Si Si Si Si Si Si Si Si Si H H Si Si Si Si Si Si Si Si Si Si Si Si Si Si Si Si Si H H Si Si Si Si Si Si Si Si Si Si Si Si Si Si Si Si Si H H Si Si Si Si Si Si Si Si Si Si Si Si Si Si Si Si Si H H Si Si Si Si Si Si Si Si Si Si Si Si Si Si Si Si Si H H", "substrate_atoms": 64, "positions_from_the_learned_potential_A": [[2.11, 2.1, 6.69], [0.01, 0.01, 6.74], [0.0, 8.4, 9.51], [2.11, 2.1, 9.47], [2.1, 2.1, 12.62], [0.0, 0.0, 12.62], [0.0, 0.0, 15.59], [2.1, 2.1, 15.59], [2.1, 2.1, 18.57], [0.0, 0.0, 18.57], [0.0, 0.0, 21.54], [2.1, 2.1, 21.54], [2.01, 2.08, 24.56], [8.4, 0.05, 24.36], [0.05, 8.14, 27.83], [1.86, 1.83, 27.41], [2.11, 6.31, 6.69], [0.01, 4.21, 6.74], [0.0, 4.2, 9.51], [2.11, 6.3, 9.47], [2.1, 6.3, 12.62], [0.0, 4.2, 12.62], [0.0, 4.2, 15.59], [2.1, 6.3, 15.59], [2.1, 6.3, 18.57], [0.0, 4.2, 18.57], [0.0, 4.2, 21.54], [2.1, 6.3, 21.54], [2.15, 6.35, 24.54], [8.36, 4.15, 24.41], [0.52, 4.0, 28.4], [2.41, 6.44, 27.32], [6.31, 2.1, 6.69], [4.21, 0.01, 6.74], [4.21, 8.4, 9.51], [6.31, 2.1, 9.47], [6.3, 2.1, 12.62], [4.2, 0.0, 12.62], [4.2, 0.0, 15.59], [6.3, 2.1, 15.59], [6.3, 2.1, 18.57], [4.2, 0.0, 18.57], [4.2, 0.0, 21.54], [6.3, 2.1, 21.54], [6.37, 2.12, 24.42], [4.21, 8.36, 24.33], [4.23, 0.12, 27.86], [6.49, 1.92, 28.55], [6.31, 6.31, 6.69], [4.21, 4.21, 6.74], [4.21, 4.2, 9.51], [6.31, 6.3, 9.47], [6.3, 6.3, 12.62], [4.2, 4.2, 12.62], [4.2, 4.2, 15.59], [6.3, 6.3, 15.59], [6.3, 6.3, 18.57], [4.2, 4.2, 18.57], [4.2, 4.2, 21.54], [6.3, 6.3, 21.54], [6.31, 6.33, 24.39], [4.25, 4.26, 24.53], [4.04, 4.27, 27.54], [5.9, 6.08, 28.63], [7.11, 2.73, 52.4], [0.53, 3.27, 51.09], [8.1, 4.96, 49.71], [6.41, 4.13, 48.32], [7.24, 2.45, 46.95], [0.52, 3.29, 45.56], [8.08, 4.97, 44.18], [6.4, 4.13, 42.8], [7.24, 2.45, 41.41], [0.52, 3.29, 40.03], [8.08, 4.97, 38.65], [6.4, 4.13, 37.26], [7.24, 2.45, 35.88], [0.49, 3.36, 34.5], [8.09, 5.0, 33.0], [6.35, 4.08, 31.71], [7.5, 2.56, 30.35], [7.35, 2.26, 53.79], [6.45, 4.04, 52.6], [0.38, 7.77, 52.4], [2.21, 8.32, 51.09], [1.37, 1.59, 49.71], [8.09, 0.77, 48.32], [0.52, 7.49, 46.95], [2.2, 8.33, 45.56], [1.36, 1.61, 44.18], [8.08, 0.77, 42.8], [0.52, 7.49, 41.41], [2.2, 8.33, 40.03], [1.36, 1.61, 38.65], [8.08, 0.77, 37.26], [0.52, 7.49, 35.88], [2.18, 8.38, 34.52], [1.36, 1.71, 33.14], [8.15, 0.81, 31.75], [1.09, 7.84, 30.43], [0.62, 7.3, 53.79], [8.13, 0.68, 52.6], [3.75, 1.05, 52.4], [5.57, 1.59, 51.09], [4.73, 3.28, 49.71], [3.04, 2.45, 48.32], [3.88, 0.77, 46.95], [5.56, 1.61, 45.56], [4.72, 3.29, 44.18], [3.04, 2.45, 42.8], [3.88, 0.77, 41.41], [5.56, 1.61, 40.03], [4.72, 3.29, 38.65], [3.04, 2.45, 37.26], [3.88, 0.77, 35.88], [5.59, 1.55, 34.5], [4.73, 3.2, 33.13], [3.05, 2.45, 31.68], [3.27, 0.44, 30.45], [3.99, 0.58, 53.79], [3.08, 2.36, 52.6], [5.43, 6.09, 52.4], [7.26, 6.63, 51.09], [6.41, 8.32, 49.71], [4.72, 7.5, 48.32], [5.56, 5.81, 46.95], [7.24, 6.65, 45.56], [6.4, 8.33, 44.18], [4.72, 7.49, 42.8], [5.56, 5.81, 41.41], [7.24, 6.65, 40.03], [6.4, 8.33, 38.65], [4.72, 7.49, 37.26], [5.56, 5.81, 35.88], [7.24, 6.65, 34.46], [6.4, 8.32, 33.04], [4.6, 7.47, 31.79], [4.96, 5.55, 30.51], [5.67, 5.62, 53.79], [4.76, 7.41, 52.6], [2.07, 4.41, 52.4], [3.89, 4.95, 51.09], [3.05, 6.64, 49.71], [1.36, 5.81, 48.32], [2.2, 4.13, 46.95], [3.88, 4.97, 45.56], [3.04, 6.65, 44.18], [1.36, 5.81, 42.8], [2.2, 4.13, 41.41], [3.88, 4.97, 40.03], [3.04, 6.65, 38.65], [1.36, 5.81, 37.26], [2.2, 4.13, 35.88], [3.89, 4.92, 34.52], [3.0, 6.63, 33.23], [1.45, 5.87, 31.67], [2.75, 4.38, 30.37], [2.3, 3.94, 53.79], [1.4, 5.73, 52.6]], "relaxed_positions_A": [[2.11, 2.1, 6.69], [0.01, 0.01, 6.74], [0.0, 8.4, 9.51], [2.11, 2.1, 9.47], [2.1, 2.1, 12.62], [0.0, 0.0, 12.62], [0.0, 0.0, 15.59], [2.1, 2.1, 15.59], [2.1, 2.1, 18.57], [0.0, 0.0, 18.57], [0.0, 0.0, 21.54], [2.1, 2.1, 21.54], [2.03, 2.1, 24.51], [8.42, 0.02, 24.37], [0.11, 8.21, 27.76], [1.89, 1.94, 27.38], [2.11, 6.31, 6.69], [0.01, 4.21, 6.74], [0.0, 4.2, 9.51], [2.11, 6.3, 9.47], [2.1, 6.3, 12.62], [0.0, 4.2, 12.62], [0.0, 4.2, 15.59], [2.1, 6.3, 15.59], [2.1, 6.3, 18.57], [0.0, 4.2, 18.57], [0.0, 4.2, 21.54], [2.1, 6.3, 21.54], [2.12, 6.33, 24.45], [8.38, 4.17, 24.45], [0.73, 4.29, 28.27], [2.39, 6.34, 27.3], [6.31, 2.1, 6.69], [4.21, 0.01, 6.74], [4.21, 8.4, 9.51], [6.31, 2.1, 9.47], [6.3, 2.1, 12.62], [4.2, 0.0, 12.62], [4.2, 0.0, 15.59], [6.3, 2.1, 15.59], [6.3, 2.1, 18.57], [4.2, 0.0, 18.57], [4.2, 0.0, 21.54], [6.3, 2.1, 21.54], [6.37, 2.1, 24.37], [4.21, 8.37, 24.37], [4.25, 0.15, 27.88], [6.65, 2.03, 28.57], [6.31, 6.31, 6.69], [4.21, 4.21, 6.74], [4.21, 4.2, 9.51], [6.31, 6.3, 9.47], [6.3, 6.3, 12.62], [4.2, 4.2, 12.62], [4.2, 4.2, 15.59], [6.3, 6.3, 15.59], [6.3, 6.3, 18.57], [4.2, 4.2, 18.57], [4.2, 4.2, 21.54], [6.3, 6.3, 21.54], [6.32, 6.36, 24.38], [4.25, 4.24, 24.56], [4.19, 4.21, 27.41], [5.86, 6.15, 28.63], [7.07, 2.72, 52.41], [0.49, 3.27, 51.09], [8.06, 4.95, 49.72], [6.37, 4.13, 48.33], [7.2, 2.44, 46.95], [0.48, 3.28, 45.57], [8.04, 4.96, 44.19], [6.36, 4.12, 42.8], [7.2, 2.44, 41.42], [0.48, 3.28, 40.04], [8.04, 4.96, 38.65], [6.36, 4.12, 37.27], [7.2, 2.44, 35.89], [0.45, 3.35, 34.5], [8.08, 5.0, 33.01], [6.28, 4.16, 31.74], [7.01, 2.3, 30.59], [7.31, 2.25, 53.8], [6.41, 4.04, 52.61], [0.34, 7.77, 52.41], [2.17, 8.31, 51.09], [1.33, 1.59, 49.72], [8.05, 0.76, 48.33], [0.48, 7.49, 46.95], [2.16, 8.33, 45.57], [1.32, 1.6, 44.19], [8.04, 0.76, 42.8], [0.48, 7.49, 41.42], [2.16, 8.33, 40.04], [1.32, 1.6, 38.65], [8.04, 0.76, 37.27], [0.48, 7.49, 35.89], [2.14, 8.38, 34.52], [1.33, 1.71, 33.15], [8.14, 0.7, 31.78], [1.08, 7.81, 30.38], [0.58, 7.3, 53.8], [8.09, 0.68, 52.61], [3.71, 1.04, 52.41], [5.54, 1.58, 51.09], [4.69, 3.27, 49.72], [3.0, 2.45, 48.33], [3.84, 0.76, 46.95], [5.52, 1.6, 45.57], [4.68, 3.28, 44.19], [3.0, 2.44, 42.8], [3.84, 0.76, 41.42], [5.52, 1.6, 40.04], [4.68, 3.28, 38.65], [3.0, 2.44, 37.27], [3.84, 0.76, 35.89], [5.55, 1.55, 34.51], [4.66, 3.2, 33.15], [3.0, 2.45, 31.68], [3.25, 0.45, 30.46], [3.95, 0.57, 53.8], [3.04, 2.36, 52.61], [5.39, 6.09, 52.41], [7.22, 6.63, 51.09], [6.37, 8.31, 49.72], [4.69, 7.49, 48.33], [5.52, 5.81, 46.95], [7.2, 6.65, 45.57], [6.36, 8.33, 44.19], [4.68, 7.49, 42.8], [5.52, 5.81, 41.42], [7.2, 6.65, 40.04], [6.36, 8.33, 38.65], [4.68, 7.49, 37.27], [5.52, 5.81, 35.89], [7.21, 6.62, 34.47], [6.35, 8.28, 33.08], [4.56, 7.46, 31.8], [4.9, 5.57, 30.48], [5.63, 5.62, 53.8], [4.73, 7.4, 52.61], [2.03, 4.4, 52.41], [3.85, 4.95, 51.09], [3.01, 6.63, 49.72], [1.32, 5.81, 48.33], [2.16, 4.12, 46.95], [3.84, 4.96, 45.57], [3.0, 6.65, 44.19], [1.32, 5.81, 42.8], [2.16, 4.12, 41.42], [3.84, 4.96, 40.04], [3.0, 6.65, 38.65], [1.32, 5.81, 37.27], [2.16, 4.12, 35.89], [3.85, 4.92, 34.53], [2.97, 6.64, 33.25], [1.43, 5.87, 31.69], [2.71, 4.39, 30.38], [2.27, 3.94, 53.8], [1.36, 5.72, 52.61]], "largest_force_eV_per_A": 0.072}, "notes_on_the_results": {"warnings": ["Spin–orbit coupling may close or invert PbS's gap, so its edges may be out by a few tenths of an eV.", "The joined cell has rearranged, moving an atom of S in PbS by 1.2 Å, and another search could end elsewhere.", "Alone, the slab of Si has rearranged, moving an atom of Si by 1.2 Å. Its bare levels are that slab's, and the work is measured against it.", "The comparison with measurements had no search of the whole zone, and took every spin–orbit shift from r²SCAN, so it doesn't test how the edges of PbS are found here."]}, "run_times": ["structure search with the learned potential PET-MAD and D3 (159 atoms): 358 s on 16 vCPUs (AMD EPYC).", "r²SCAN+rVV10 potentials and edges of a bulk crystal in our DFT code, 2 runs (2 atoms): 5 s each on 16 vCPUs (AMD EPYC, Intel Xeon).", "HSE06 band edges of a bulk crystal in our DFT code, 2 runs (2 atoms): 6 to 8 s each on 16 vCPUs (AMD EPYC, Intel Xeon).", "r²SCAN+rVV10 relaxation of a slab in our DFT code, 3 runs (64 to 159 atoms): 20 to 1,016 s each on 16 vCPUs (AMD EPYC, Intel Xeon).", "r²SCAN+rVV10 single point of a slab in our DFT code, 3 runs (64 to 159 atoms): 41 to 293 s each on 16 vCPUs (AMD EPYC).", "HSE06 band edges of PbS, at listed points and over the zone, in our DFT code (2 atoms): 9 s on 16 vCPUs (AMD EPYC).", "HSE06 band edges of PbS over the zone, without and with spin–orbit coupling, each started from r²SCAN, in our DFT code (2 atoms): 54 s on 16 vCPUs (Intel Xeon).", "HSE06 band edges of Si, at listed points and over the zone, in our DFT code (2 atoms): 7 s on 16 vCPUs (AMD EPYC)."]}